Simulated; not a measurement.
{"series": "Paramagnetic pairs with C on a site of Al in α-Al₂O₃, at the charge +2", "what_changes": "its partner (a small v is a vacancy)", "about": "These values are gathered from the members' own records, and the series may have further members that aren't given here. A pair of members is compared in the methods that have both. The methods disagree on it if two put it in opposite orders, each by more than any stated margin, and it's otherwise too close to tell if one is within that margin. Signs are counted likewise. A percentage is null where the mean size is within the margin. Agreement between methods doesn't show that they're right.", "quantities": [{"quantity": "the principal hyperfine coupling of ²⁷Al, for the shell and along the axis where it's largest in HSE06, in MHz", "methods_and_checks": ["These are calculated by DFT in VASP, in HSE06, a dielectric-dependent PBE0, r²SCAN and PBEsol, all at HSE06's static structure, with no spin–orbit coupling. Even in the hybrids, a small isotropic part can be off by tens of per cent or more for that reason, as each record's tests on radicals show. Each cell has one k-point. For the same spin density a coupling goes as 1/S. Against measured couplings, HSE06's median error in size was 7% for nuclei other than transition-metal guests' own, which passed our check, and 39% for those, which missed it: d³ and d⁵ ions were too small, and the d⁷ and d⁸ ions of Co, Ni and Cu too large."], "members": [{"member": "Ga_Al, S = 1/2", "HSE06": -28.4, "DD-PBE0": -29.2, "r²SCAN": -25.0, "PBEsol": -20.2}, {"member": "La_Al, S = 1/2", "HSE06": -27.9, "DD-PBE0": -30.6, "r²SCAN": -22.4, "PBEsol": -18.8}, {"member": "Mg_Al, S = 1", "HSE06": -14.8, "DD-PBE0": -15.2, "r²SCAN": -13.1, "PBEsol": -10.9}, {"member": "O_i, S = 1/2", "HSE06": -21.2, "DD-PBE0": -21.8, "r²SCAN": -20.7, "PBEsol": -17.0}, {"member": "Y_Al, S = 1/2", "HSE06": -32.6, "DD-PBE0": -34.7, "r²SCAN": -26.6, "PBEsol": -20.8}, {"member": "Zn_Al, S = 1", "HSE06": -15.0, "DD-PBE0": -15.4, "r²SCAN": -13.5, "PBEsol": -11.2}, {"member": "v_Al, S = 2", "note": "another state is close", "HSE06": -7.7, "DD-PBE0": -7.93, "r²SCAN": -6.81, "PBEsol": -5.71}], "agreement": {"margin": 1.0, "all methods": {"on_each_member's_sign": {"agree": 7, "disagree": 0}, "on_each_pair's_order": {"agree": 18, "disagree": 1, "too_close_to_tell": 2}}, "DD-PBE0 against HSE06": {"on_each_member's_sign": {"agree": 7, "disagree": 0}, "on_each_pair's_order": {"agree": 19, "disagree": 0, "too_close_to_tell": 2}, "mean_difference": -1.03, "mean_absolute_difference_as_percent_of_the_mean_size": 4.9, "mean_absolute_difference_in_changes_between_members_as_percent_of_their_mean_size": 9.8}, "r²SCAN against HSE06": {"on_each_member's_sign": {"agree": 7, "disagree": 0}, "on_each_pair's_order": {"agree": 19, "disagree": 0, "too_close_to_tell": 2}, "mean_difference": 2.78, "mean_absolute_difference_as_percent_of_the_mean_size": 13.2, "mean_absolute_difference_in_changes_between_members_as_percent_of_their_mean_size": 24.1}, "PBEsol against HSE06": {"on_each_member's_sign": {"agree": 7, "disagree": 0}, "on_each_pair's_order": {"agree": 18, "disagree": 0, "too_close_to_tell": 3}, "mean_difference": 6.14, "mean_absolute_difference_as_percent_of_the_mean_size": 29.1, "mean_absolute_difference_in_changes_between_members_as_percent_of_their_mean_size": 38.6}}}, {"quantity": "the principal hyperfine coupling of ¹⁷O, for the shell and along the axis where it's largest in HSE06, in MHz", "methods_and_checks": ["These are calculated by DFT in VASP, in HSE06, a dielectric-dependent PBE0, r²SCAN and PBEsol, all at HSE06's static structure, with no spin–orbit coupling. Even in the hybrids, a small isotropic part can be off by tens of per cent or more for that reason, as each record's tests on radicals show. Each cell has one k-point. For the same spin density a coupling goes as 1/S. Against measured couplings, HSE06's median error in size was 7% for nuclei other than transition-metal guests' own, which passed our check, and 39% for those, which missed it: d³ and d⁵ ions were too small, and the d⁷ and d⁸ ions of Co, Ni and Cu too large."], "members": [{"member": "Ga_Al, S = 1/2", "HSE06": -288.0, "DD-PBE0": -307.0, "r²SCAN": -296.0, "PBEsol": -191.0}, {"member": "La_Al, S = 1/2", "HSE06": -266.0, "DD-PBE0": -281.0, "r²SCAN": -268.0, "PBEsol": -201.0}, {"member": "Mg_Al, S = 1", "HSE06": -149.0, "DD-PBE0": -157.0, "r²SCAN": -160.0, "PBEsol": -106.0}, {"member": "O_i, S = 1/2", "HSE06": -312.0, "DD-PBE0": -328.0, "r²SCAN": -336.0, "PBEsol": -229.0}, {"member": "Y_Al, S = 1/2", "HSE06": -257.0, "DD-PBE0": -279.0, "r²SCAN": -256.0, "PBEsol": -173.0}, {"member": "Zn_Al, S = 1", "HSE06": -147.0, "DD-PBE0": -157.0, "r²SCAN": -146.0, "PBEsol": -92.9}, {"member": "v_Al, S = 2", "note": "another state is close", "HSE06": -73.8, "DD-PBE0": -78.4, "r²SCAN": -77.4, "PBEsol": -50.5}], "agreement": {"margin": 1.0, "all methods": {"on_each_member's_sign": {"agree": 7, "disagree": 0}, "on_each_pair's_order": {"agree": 19, "disagree": 1, "too_close_to_tell": 1}}, "DD-PBE0 against HSE06": {"on_each_member's_sign": {"agree": 7, "disagree": 0}, "on_each_pair's_order": {"agree": 20, "disagree": 0, "too_close_to_tell": 1}, "mean_difference": -13.5, "mean_absolute_difference_as_percent_of_the_mean_size": 6.3, "mean_absolute_difference_in_changes_between_members_as_percent_of_their_mean_size": 7.2}, "r²SCAN against HSE06": {"on_each_member's_sign": {"agree": 7, "disagree": 0}, "on_each_pair's_order": {"agree": 21, "disagree": 0}, "mean_difference": -6.66, "mean_absolute_difference_as_percent_of_the_mean_size": 3.4, "mean_absolute_difference_in_changes_between_members_as_percent_of_their_mean_size": 9.4}, "PBEsol against HSE06": {"on_each_member's_sign": {"agree": 7, "disagree": 0}, "on_each_pair's_order": {"agree": 20, "disagree": 1}, "mean_difference": 64.2, "mean_absolute_difference_as_percent_of_the_mean_size": 30.1, "mean_absolute_difference_in_changes_between_members_as_percent_of_their_mean_size": 29.8}}}]}